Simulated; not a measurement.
{"property": "local vibrational modes of a defect", "host": "silicon", "formula": "Si", "defect": "an interstitial H", "symbol": "H_i", "charge": "+1", "space_group_of_the_host": "Fd-3m", "series": ["Local modes of an interstitial atom in silicon", "Local modes of H_i in silicon, by charge", "Local modes of H_i(+1) across hosts"], "method": "Every value is calculated by DFT, and not measured, in the plane-wave PAW program VASP 6.6.1, and is in the meta-GGA r²SCAN unless it's under another method's name. The cell has 216 sites, on the lattice of r²SCAN in our DFT code, with one mean-value k-point, a cutoff of 500 eV and the PAW files H_GW and Si. Its charge has a uniform background, and its forces no correction for that. Each run began with a rough one in PBEsol, from neutral atoms, whose mismatch in charge can set off a BRMIX warning there. The form and spin that it starts from were the lowest at this charge in HSE06, in a search of many sites, shapes and spins in our DFT code, on an earlier build, in which this charge is stable for some Fermi levels. That leaves out states whose carrier spreads into the host's bands. Such a search misses a lower form in about 4% of cases. r²SCAN relaxed that start, and moved the light atom (H#1) by ±0.02 Å along three axes. The other force constants began as the perfect supercell's in r²SCAN, with guessed springs for new bonds. Those that a local mode needs were then calculated, by further moves along it, until at least 95% of it lay along calculated moves. That analysis is by our own code. To compare methods, r²SCAN, the screened hybrid HSE06 and the GGAs PBEsol and RPBE were each set to relax the defect in a cell of 64 sites with one k-point, and to move it there along the highest of those modes, up to three (only the highest of a degenerate set), allowing for a small change in their shape. All keep that one lattice. Each method's own would change its values. A stretch's anharmonic levels solve Schrödinger's equation on r²SCAN's curve along that mode alone. That leaves out its coupling to bends, rotation and the neighbours' own motion, which matters most for H between two atoms or in a strong hydrogen bond. There is no dispersion term, spin–orbit coupling, temperature or zero-point expansion of the lattice.", "lab_check": "For modes of H, r²SCAN passed a check against 43 measured lines, mostly stretches, in Si, Ge, III–V and II–VI compounds and oxides. Taking the anharmonic fundamental where one is given, it was 3.3% off on average and 12% at worst, and its changes between defects in one host were 15% off, with the right sign in all 61 that were over 3%. Ten of those stretches have only a harmonic value, which was 5% too high on average. With the same anharmonic shifts, HSE06 was about 4% off (mostly too high), PBEsol 6% (mostly too low) and RPBE 3%. Over both H and heavier atoms, 45 isotope shifts were 4.6% off. Most of the measured lines were read in abstracts, reviews and tables, and no mode in a gap of the host's bands was among them.", "known_error": "In four defects in silicon, a 2×2×2 k-mesh changed the local modes in this cell by at most 1.3%. But it changed the two of H beside Pt by 6% and 25%, and H beside Ag didn't converge on it, so a defect with a deep level and a soft bond can be much further off. Harder PAW files at 950 eV changed 115 defects' modes by 0.5% on average and 7% at most. Moving every atom changed three defects' by at most 0.2%. A mode near a band's edge can count as local in one cell and not in another, and one can be missed if it's weakly localised, above all in a gap, or if it lies mostly on a displaced neighbour. Under 1,000 cm⁻¹ HSE06's values, which come from its forces, are now and then rough. ", "definitions": "A local mode here lies outside the perfect crystal's phonon bands (over 1% above their top, or in a gap and 2.5% clear of them), and has at least 30% of its kinetic energy on the light atoms and their neighbours. The defect's other atoms may have modes of their own, which are given apart, and only where they were calculated and lie over 2% above the bands. The point group is that of the atoms within about 3 Å of the defect, to 0.05 Å. Modes that it makes degenerate are given as one, at their mean, since the cell's shape and its k-points can split them, and can lower the point group too. Wavenumbers are harmonic unless they're called anharmonic, and are for each element's commonest isotope. Whether a mode shows in infrared absorption or Raman scattering isn't calculated. A light atom's force constants and own wavenumbers are with every other atom held, along its three principal axes, and aren't lines of a spectrum. Its quartiles are those of the wavenumbers among which its kinetic energy along that axis is shared once all atoms move. Inside the host's bands these are rough, since they rest mostly on the perfect crystal's force constants, and are no sharp lines. A small v is a vacancy.", "structure_in_r²SCAN": {"shape": "One H lies between the sites, with 2 Si at 1.58 Å. Of the host's other atoms, these have drawn apart: Si–Si from 2.36 to 3.17 Å.", "point_group": "D3d", "atoms_Å": {"H#1": "0.000 0.000 0.000", "Si#2": "-0.912 -0.920 -0.911", "Si#3": "0.919 0.911 0.913"}, "largest_force_left_eV/Å": 0.006}, "electrons_in_r²SCAN": {"net_spin_μB": 0, "least_gap_within_one_spin_at_the_k_point_eV": 0.87, "energies_of_other_net_spins_above_it_unrelaxed_with_64_sites_and_one_k_point_eV": {"2 μB": 1.05}}, "top_of_the_host's_phonon_bands_in_r²SCAN": "519 cm⁻¹, from the force constants of a perfect cell of 216 sites.", "local_modes": [{"r²SCAN_wavenumber_cm⁻¹": 2118, "degeneracy": 1, "lies": "308% above the host's phonon bands", "motion": "H#1 moves to and fro between Si#2 and Si#3, lengthening one distance as it shortens the other: an asymmetric stretch.", "shares_of_its_kinetic_energy": {"H#1": 0.99}, "moves_for_a_longest_of_1": {"H#1": "-0.58 -0.58 -0.58"}, "changes_of_bonds_with_those_moves": {"H#1–Si#2": -1.01, "H#1–Si#3": 1.01}, "direction_of_H#1's_move": "0° from a ⟨111⟩ direction", "isotopes_in_r²SCAN": [{"change": "D in place of H at H#1", "wavenumber_cm⁻¹": 1507, "shift_cm⁻¹": -611.1, "ratio_of_H's_to_D's": 1.406}], "anharmonic_in_r²SCAN": {"fundamental_cm⁻¹": "not given, as the stretch pulls on the neighbours too hard for one coordinate to describe it, which makes its harmonic value rough too", "change_in_Si#2–H#1_in_Å_and_energy_in_eV": ["-0.323 1.067", "-0.161 0.226", "0.000 0.000", "0.161 0.226", "0.323 1.067"]}, "by_method_with_64_sites_and_one_k_point_cm⁻¹": {"r²SCAN": 2154, "HSE06": 2164, "PBEsol": 2079, "RPBE": 2090}, "methods'_range_as_%_of_their_mean": 4.0}], "light_atoms_in_r²SCAN": [{"atom": "H#1", "neighbours_Å": {"Si#2": 1.584, "Si#3": 1.584}, "angle_between_them_°": 180, "principal_axes": [{"axis": "-0.58 -0.58 -0.58", "force_constant_eV/Å²": 16.4, "own_wavenumber_cm⁻¹": 2106, "quartiles_cm⁻¹": [2120, 2120, 2120]}, {"axis": "-0.78 0.61 0.17", "force_constant_eV/Å²": 0.34, "own_wavenumber_cm⁻¹": 302, "quartiles_cm⁻¹": [280, 310, 320]}, {"axis": "-0.26 -0.55 0.80", "force_constant_eV/Å²": 0.33, "own_wavenumber_cm⁻¹": 299, "quartiles_cm⁻¹": [280, 280, 320]}], "harmonic_zero_point_energy_saved_by_D_meV": 48}], "bonds_by_method_with_64_sites_and_one_k_point_Å": {"mean from H#1 to Si#2 and Si#3": {"r²SCAN": 1.578, "HSE06": 1.578, "PBEsol": 1.595, "RPBE": 1.588}}, "host_crystal": {"primitive_cell_Å": ["0.0000 2.7221 -2.7221", "-2.7221 -2.7221 0.0000", "0.0000 2.7221 2.7221"], "supercell_matrices": {"216 sites": [[-3, -6, -3], [-3, 0, 3], [-3, 0, -3]], "64 sites": [[-2, -4, -2], [-2, 0, 2], [-2, 0, -2]]}}, "run_times": ["r²SCAN relaxation, force constants and local modes, in VASP, in the main cell (217 atoms): 2,789 s on 32 vCPUs (AMD EPYC).", "r²SCAN relaxation and displacements, in VASP, in the small cell (65 atoms): 131 s on 16 vCPUs (Intel Xeon).", "HSE06 relaxation and displacements, in VASP, in the small cell (65 atoms): 309 s on 16 vCPUs (AMD EPYC).", "PBEsol relaxation and displacements, in VASP, in the small cell (65 atoms): 51 s on 16 vCPUs (Intel Xeon).", "RPBE relaxation and displacements, in VASP, in the small cell (65 atoms): 88 s on 16 vCPUs (AMD EPYC).", "r²SCAN single point at another spin, in VASP, in the small cell (65 atoms): 48 s on 16 vCPUs (AMD EPYC)."]}